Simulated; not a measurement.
{"formula": "Mg2VIr3", "space_group": "Cmmm", "property": "magnetic ground state among collinear orders", "method": {"name": "r²SCAN", "program": "dft", "known_error": "On metals of V to Ni other than oxides and halides in our tests, it told rightly whether a magnet has a net moment or is an antiferromagnet in 82 of 96, made strong magnets' net moments 14% too large on average, and gave moments to 13 of 22 that have no magnetic order. Its competing phases and elements may have used any of our builds. Put on one zero, their energies agreed within 0.13 meV per atom in nine of ten, but about one magnetic run in fifty ended in another state."}, "notes": ["The values leave out spin–orbit coupling."], "values": {"magnetic_order": "none", "kind_of_order_is_decided_in_this_method": true, "net_moment_μB_per_formula_unit": 0.0}, "structure": {"cell": {"a": 4.311, "b": 12.937, "c": 6.158}, "sites": [["Mg", "2a", 0, 0, 0], ["Mg", "2d", 0, 0, 0.5], ["Mg", "4i", 0, 0.3333, 0], ["V", "4j", 0, 0.3388, 0.5], ["Ir", "4l", 0, 0.5, 0.2595], ["Ir", "8n", 0, 0.1709, 0.2671]], "relaxed_in": "r²SCAN", "starting_structure": "a guess, made by putting other elements into another crystal's structure, and relaxing or resizing it with learned potentials"}, "ground_state": {"method": "r²SCAN", "program": "dft", "energy_above_hull_meV_per_atom": 0}, "notes_on_the_results": {"notes": ["No lower state came from starting with parallel or opposed spins. The first, coarse run had moments, which died in the relaxation."]}}